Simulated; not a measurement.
{"material": "amorphous Si₈₈Al₁₂ oxide", "family": "silicate, aluminate and oxynitride glasses", "design": {"Al": 12, "Mg": 0, "Sr": 0, "La": 0, "Y": 0, "Sc": 0, "Ta": 0, "Ti": 0, "nitrogen": 0}, "nominal_atomic_percent": {"Si": 29.93, "Al": 4.08, "O": 65.99}, "method": "One small cell of this glass, which a learned potential quenched from the melt. r²SCAN in the DFT code relaxed the atoms without spin, in a cell whose volume the potential had set, and HSE06 was run on the result. A gap lies between a cell's highest filled and lowest empty levels at Γ, so tail and defect states count. The formation energy is from the elements' crystals and O₂ and N₂ molecules, with no correction. The quench is many orders of magnitude faster than any real melt's, and the glass has no hydrogen or pores, so a deposited film may be denser or lighter. This composition may crystallise or unmix when it is really melted.", "check_against_measurements": "None of these values has been checked against measurements.", "atoms_in_the_cell": {"Al": 2, "O": 53, "Si": 25}, "shows_crystalline_order": false, "formation_energy_ev_per_atom": -2.926, "r2scan_gap_ev": 5.681, "hse06_gap_ev": 6.792, "relaxation": {"converged": true, "steps": 6, "energy_change_ev": -0.063, "largest_force_left_ev_per_angstrom": 0.051}, "structure_from_the_learned_potential": {"cubic_cell_side_angstrom": 10.653, "positions_angstrom": {"Al": [[3.882, 8.532, 5.324], [7.544, 5.521, 4.24]], "O": [[8.839, 3.01, 10.516], [4.826, 0.22, 9.814], [8.982, 7.246, 0.901], [3.355, 4.863, 4.294], [7.349, 4.507, 8.932], [7.001, 1.738, 9.234], [6.792, 9.973, 8.181], [0.755, 5.307, 7.526], [8.845, 6.961, 4.16], [5.877, 5.668, 3.963], [0.469, 9.095, 0.925], [1.816, 5.299, 9.937], [5.025, 9.526, 6.182], [1.009, 10.012, 9.223], [0.424, 7.4, 9.119], [4.514, 2.791, 5.419], [9.862, 2.582, 2.229], [9.305, 9.24, 8.366], [0.854, 3.223, 0.402], [7.616, 7.276, 8.313], [9.897, 3.235, 7.02], [9.105, 2.71, 4.654], [6.556, 7.959, 2.009], [4.426, 9.433, 1.362], [0.906, 8.809, 7.002], [10.456, 0.883, 0.329], [2.284, 8.936, 4.827], [6.66, 6.408, 10.571], [7.177, 2.629, 6.42], [2.829, 6.886, 8.168], [6.115, 0.814, 4.857], [4.45, 4.26, 2.07], [3.731, 4.67, 6.992], [9.083, 9.098, 2.629], [5.22, 1.283, 7.41], [10.551, 4.75, 3.73], [8.135, 4.514, 2.953], [0.65, 6.877, 5.153], [1.804, 3.372, 5.942], [3.467, 3.302, 10.436], [4.139, 6.914, 2.559], [4.201, 6.987, 5.951], [5.031, 9.025, 3.846], [4.536, 1.567, 1.397], [5.321, 6.149, 8.307], [7.476, 9.18, 4.828], [8.154, 4.932, 5.756], [2.447, 0.233, 0.537], [6.13, 3.402, 0.32], [7.488, 8.936, 10.374], [1.514, 3.035, 8.542], [0.275, 7.135, 2.588], [10.154, 9.177, 4.925]], "Si": [[7.793, 8.851, 8.767], [10.064, 8.174, 1.683], [4.48, 5.412, 3.229], [5.758, 1.929, 6.023], [4.072, 0.2, 0.608], [4.646, 3.145, 0.918], [1.442, 6.229, 8.676], [7.335, 3.174, 9.91], [1.952, 3.684, 9.986], [3.331, 3.909, 5.615], [0.887, 8.479, 5.448], [5.0, 8.288, 2.352], [4.055, 6.218, 7.332], [8.571, 3.398, 6.04], [8.838, 8.683, 4.166], [9.396, 3.615, 3.346], [0.806, 3.704, 7.215], [0.22, 8.862, 8.436], [7.414, 7.62, 0.667], [5.948, 0.623, 8.697], [10.13, 2.43, 0.659], [6.01, 9.865, 4.979], [0.958, 10.422, 0.121], [10.467, 6.331, 3.905], [6.762, 6.034, 8.983]]}}, "structure_relaxed_by_dft": {"cubic_cell_side_angstrom": 10.653, "positions_angstrom": {"Al": [[3.87, 8.54, 5.351], [7.553, 5.499, 4.209]], "O": [[8.832, 3.025, 10.526], [4.857, 0.224, 9.823], [8.965, 7.28, 0.917], [3.36, 4.867, 4.294], [7.339, 4.508, 8.934], [7.019, 1.748, 9.225], [6.817, 9.997, 8.174], [0.776, 5.301, 7.52], [8.847, 6.954, 4.127], [5.883, 5.663, 3.954], [0.436, 9.128, 0.917], [1.882, 5.298, 9.908], [5.028, 9.519, 6.201], [1.019, 9.985, 9.211], [0.422, 7.368, 9.158], [4.548, 2.821, 5.426], [9.879, 2.551, 2.222], [9.295, 9.214, 8.437], [0.844, 3.27, 0.399], [7.579, 7.28, 8.328], [9.913, 3.24, 7.008], [9.124, 2.697, 4.635], [6.531, 7.948, 2.014], [4.432, 9.445, 1.365], [0.873, 8.728, 7.026], [10.474, 0.91, 0.278], [2.269, 8.94, 4.874], [6.664, 6.392, 10.59], [7.202, 2.634, 6.413], [2.813, 6.923, 8.122], [6.132, 0.817, 4.885], [4.455, 4.268, 2.063], [3.701, 4.687, 6.989], [9.081, 9.134, 2.641], [5.221, 1.303, 7.418], [10.55, 4.743, 3.706], [8.137, 4.494, 2.919], [0.67, 6.849, 5.139], [1.812, 3.37, 5.925], [3.46, 3.28, 10.442], [4.123, 6.928, 2.577], [4.234, 6.995, 5.95], [5.01, 9.04, 3.861], [4.53, 1.566, 1.407], [5.297, 6.134, 8.336], [7.456, 9.167, 4.823], [8.182, 4.915, 5.721], [2.454, 0.238, 0.502], [6.121, 3.393, 0.317], [7.42, 8.928, 10.376], [1.51, 3.034, 8.541], [0.278, 7.17, 2.586], [10.142, 9.143, 4.95]], "Si": [[7.768, 8.845, 8.786], [10.052, 8.203, 1.696], [4.48, 5.414, 3.226], [5.775, 1.945, 6.038], [4.08, 0.209, 0.604], [4.639, 3.141, 0.918], [1.458, 6.228, 8.665], [7.333, 3.178, 9.916], [1.961, 3.686, 9.974], [3.338, 3.912, 5.617], [0.873, 8.443, 5.465], [4.984, 8.3, 2.367], [4.049, 6.227, 7.326], [8.602, 3.388, 6.016], [8.826, 8.675, 4.163], [9.401, 3.598, 3.324], [0.822, 3.702, 7.206], [0.204, 8.82, 8.465], [7.394, 7.622, 0.679], [5.961, 0.637, 8.693], [10.138, 2.447, 0.644], [6.003, 9.874, 5.0], [0.958, 10.433, 0.098], [10.479, 6.321, 3.884], [6.743, 6.029, 8.999]]}}, "run_times": ["a learned potential's quench at 7 K/ps in LAMMPS, 4 melts to a run, 4 runs (400 atoms): 4,075 to 4,500 s each on 4 vCPUs (AMD EPYC).", "a learned potential's quench of 6 small cells in LAMMPS (82 atoms): 289 s on 4 vCPUs (AMD EPYC).", "r²SCAN relaxation, 6 runs (80 to 82 atoms): 19 to 47 s each on 16 vCPUs (AMD EPYC, Intel Xeon).", "r²SCAN single point, 6 runs (80 to 82 atoms): 10 to 11 s each on 16 vCPUs (AMD EPYC, Intel Xeon).", "HSE06 single point, 6 runs (80 to 82 atoms): 18 to 24 s each on 16 vCPUs (AMD EPYC)."]}